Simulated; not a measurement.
{"series": "Single impacts of Ar at 75 eV on Si(100), along the normal, aimed at a point 0.1 Å from the middle of the widest gap between the top atoms", "what_changes": "the surface's ending or coverage, and with it the atoms at the aim", "about": "These values are gathered from the members' own records, and the series may have further members that aren't given here. A pair of members is compared in the methods that have both. The methods disagree on it if two put it in opposite orders, each by more than any stated margin, and it's otherwise too close to tell if one is within that margin. Signs are counted likewise. A percentage is null where the mean size is within the margin. Agreement between methods doesn't show that they're right.", "quantities": [{"quantity": "the share of its energy that the projectile takes away, in %", "methods_and_checks": ["Each value is from one trajectory of a neutral atom into a slab at rest, by Born–Oppenheimer dynamics in VASP in the functional that is named. It hasn't been checked against measurements. The periodic cells are small, which can change what leaves and the damage. Such cells were tested against much larger ones with Ar, on a learned potential. Where either cell lost an atom off its top, both lost as many in about 70%. The counts of broken bonds differed by 28% of their mean. Bonds are judged by distance."], "members": [{"member": "Si(100)-(2×1), with one Br on each dimer atom", "note": "In r²SCAN: The Ar hasn't left by the end, when it's 2.9 Å beneath the host's top, with 0.0 eV of kinetic energy. Knocked out through the back: Si. The impact reaches the slab's back, so the slab wasn't relaxed. Its own record lists a doubt.", "r²SCAN": 0.0, "PBEsol": 0.0, "RPBE": 0.0}, {"member": "Si(100)-(2×1), with one Cl on each dimer atom", "note": "In r²SCAN: The Ar hasn't left by the end, when it's 3.2 Å beneath the host's top, with 0.0 eV of kinetic energy. Knocked out through the back: Si. The impact reaches the slab's back, so the slab wasn't relaxed. Its own record lists a doubt.", "r²SCAN": 0.0}, {"member": "Si(100)-(2×1), with one F on each dimer atom", "note": "In r²SCAN: The Ar hasn't left by the end, when it's 3.2 Å beneath the host's top, with 0.1 eV of kinetic energy. Knocked out through the back: Si. The impact reaches the slab's back, so the slab wasn't relaxed. Its own record lists a doubt.", "r²SCAN": 0.0}, {"member": "bare Si(100), with buckled dimers (p(2×2))", "note": "In r²SCAN: The Ar is reflected, and keeps 0.89 eV (1.2% of its energy). Knocked out through the back: Si. The impact reaches the slab's back, so the slab wasn't relaxed. Its own record lists a doubt.", "r²SCAN": 1.2}, {"member": "bare Si(100), with buckled dimers (p(2×2)), after adding 13.5 F per nm²", "note": "In r²SCAN: The Ar is still trapped at the end, and once relaxed lies 4.1 Å beneath the host's top, 2.86 Å from the nearest Si. Knocked off the top: SiF₂. Once relaxed, atoms of the slab that have moved by over 1 Å: 3 Si and 1 F (the deepest began 4.9 Å beneath the host's top), of which 2 took a like atom's place. The furthest move is 3.24 Å. Bonds between its remaining atoms that are broken: 8 Si–Si. New ones: 6 Si–Si and 1 Si–F (1.60 to 2.37 Å). Its own record lists a doubt.", "r²SCAN": 0.0}]}, {"quantity": "the projectile's greatest depth beneath the top layer of Si atoms, in Å", "methods_and_checks": ["Each value is from one trajectory of a neutral atom into a slab at rest, by Born–Oppenheimer dynamics in VASP in the functional that is named. It hasn't been checked against measurements. That layer's height is the one above which the slab at rest has about one such atom per 30 Å²."], "members": [{"member": "Si(100)-(2×1), with one Br on each dimer atom", "note": "Its highest Si, which is bonded to 3 Si and 1 Br, lies 0.0 Å above that layer, and its highest atom of any kind 2.1 Å. Its own record lists a doubt.", "r²SCAN": 3.9, "PBEsol": 4.26, "RPBE": 4.05}, {"member": "Si(100)-(2×1), with one Cl on each dimer atom", "note": "Its highest Si, which is bonded to 3 Si and 1 Cl, lies 0.0 Å above that layer, and its highest atom of any kind 1.9 Å. Its own record lists a doubt.", "r²SCAN": 3.92}, {"member": "Si(100)-(2×1), with one F on each dimer atom", "note": "Its highest Si, which is bonded to 3 Si and 1 F, lies 0.0 Å above that layer, and its highest atom of any kind 1.5 Å. Its own record lists a doubt.", "r²SCAN": 3.76}, {"member": "bare Si(100), with buckled dimers (p(2×2))", "note": "Its highest Si, which is bonded to 3 Si, lies 0.0 Å above that layer, and its highest atom of any kind 0.0 Å. Its own record lists a doubt.", "r²SCAN": 4.19}, {"member": "bare Si(100), with buckled dimers (p(2×2)), after adding 13.5 F per nm²", "note": "Its highest Si, which is bonded to 2 Si and 2 F, lies 0.2 Å above that layer, and its highest atom of any kind 1.2 Å. Its own record lists a doubt.", "r²SCAN": 4.51}]}, {"quantity": "the greatest kinetic energy of any of the slab's atoms, in eV", "methods_and_checks": ["Each value is from one trajectory of a neutral atom into a slab at rest, by Born–Oppenheimer dynamics in VASP in the functional that is named. It hasn't been checked against measurements."], "members": [{"member": "Si(100)-(2×1), with one Br on each dimer atom", "note": "Its own record lists a doubt.", "r²SCAN": 61.08, "PBEsol": 62.31, "RPBE": 61.02}, {"member": "Si(100)-(2×1), with one Cl on each dimer atom", "note": "Its own record lists a doubt.", "r²SCAN": 60.95}, {"member": "Si(100)-(2×1), with one F on each dimer atom", "note": "Its own record lists a doubt.", "r²SCAN": 60.13}, {"member": "bare Si(100), with buckled dimers (p(2×2))", "note": "Its own record lists a doubt.", "r²SCAN": 61.0}, {"member": "bare Si(100), with buckled dimers (p(2×2)), after adding 13.5 F per nm²", "note": "Its own record lists a doubt.", "r²SCAN": 46.25}]}, {"quantity": "the potential energy at the step with the greatest force on the projectile, in eV", "methods_and_checks": ["Single points in VASP on structures from one r²SCAN trajectory for each member, counted from the slab at rest and the projectile far away. All the methods share those structures, and what an impact leaves is partly chance, so their agreement doesn't make a jump between members a trend. No such energy has been checked against a measurement."], "members": [{"member": "Si(100)-(2×1), with one Br on each dimer atom", "note": "Its own record lists a doubt.", "r²SCAN": 35.1, "r²SCAN+rVV10": 34.91, "PBEsol": 33.92, "RPBE": 35.66}, {"member": "Si(100)-(2×1), with one Cl on each dimer atom", "note": "Its own record lists a doubt.", "r²SCAN": 34.83, "r²SCAN+rVV10": 34.64, "PBEsol": 33.65, "RPBE": 35.39}, {"member": "Si(100)-(2×1), with one F on each dimer atom", "note": "Its own record lists a doubt.", "r²SCAN": 35.1, "r²SCAN+rVV10": 34.93, "PBEsol": 33.91, "RPBE": 35.6}, {"member": "bare Si(100), with buckled dimers (p(2×2))", "note": "Its own record lists a doubt.", "r²SCAN": 34.15, "r²SCAN+rVV10": 33.96, "PBEsol": 32.82, "RPBE": 34.6}, {"member": "bare Si(100), with buckled dimers (p(2×2)), after adding 13.5 F per nm²", "note": "Its own record lists a doubt.", "r²SCAN": 33.19, "r²SCAN+rVV10": 33.0, "PBEsol": 31.95, "RPBE": 33.73, "HSE06": 33.39}], "agreement": {"margin": 0.2, "all methods": {"on_each_member's_sign": {"agree": 5, "disagree": 0}, "on_each_pair's_order": {"agree": 9, "disagree": 0, "too_close_to_tell": 1}}, "r²SCAN+rVV10 against r²SCAN": {"on_each_member's_sign": {"agree": 5, "disagree": 0}, "on_each_pair's_order": {"agree": 9, "disagree": 0, "too_close_to_tell": 1}, "mean_difference": -0.186, "mean_absolute_difference_as_percent_of_the_mean_size": 0.5, "mean_absolute_difference_in_changes_between_members_as_percent_of_their_mean_size": 0.8}, "PBEsol against r²SCAN": {"on_each_member's_sign": {"agree": 5, "disagree": 0}, "on_each_pair's_order": {"agree": 9, "disagree": 0, "too_close_to_tell": 1}, "mean_difference": -1.22, "mean_absolute_difference_as_percent_of_the_mean_size": 3.6, "mean_absolute_difference_in_changes_between_members_as_percent_of_their_mean_size": 7.5}, "RPBE against r²SCAN": {"on_each_member's_sign": {"agree": 5, "disagree": 0}, "on_each_pair's_order": {"agree": 9, "disagree": 0, "too_close_to_tell": 1}, "mean_difference": 0.522, "mean_absolute_difference_as_percent_of_the_mean_size": 1.5, "mean_absolute_difference_in_changes_between_members_as_percent_of_their_mean_size": 5.9}}}]}